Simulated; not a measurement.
{"property": "segregation of a dopant, solute or vacancy to a planar fault", "host": "ZrN", "host_structure": "rock-salt", "fault": "coherent twin boundary through the cations on (1 1 1)", "guest": "Pd on a site of Zr", "series": ["Guests on sites of Zr at the coherent twin boundary through the cations on (1 1 1) in rock-salt ZrN"], "definition": "A segregation energy is that of the cell with the guest at a site, less that with it at the reference, 8.0 Å from the fault's middle. A negative one means that the fault binds the guest. The crystal is mirrored across the boundary.", "method": "r²SCAN, with plane waves and PAW, in a fixed periodic cell of 252 sites, in which the faults lie 19 Å apart and the guest 9.7 Å from its images. The learned potential PET-MAD, which knows no charge, relaxed 12 starts, with the guest or its neighbours pushed off each site. r²SCAN relaxed every atom, from each ideal site and from a form off it, keeping each start's symmetry. The plane waves faded out smoothly about a cutoff of 510 eV, with Gaussian smearing of 0.2 eV, and energies are taken to zero width. It was relaxed on 3×3×1 k-points, and its energy is on 8×8×2. The DFT code's search for lower electronic states ran on each final structure, on the coarser mesh, and included magnetic ones. PBEsol and RPBE repeated the main sites as single points on r²SCAN's structures, at 480 and 480 eV. The structures were scaled by 0.993 for PBEsol and 1.007 for RPBE, which brings the pure host to that functional's own volume. There is no spin–orbit coupling, and no vibration or temperature. Neighbours are listed out to 2.80 Å, or to 1.22 times the nearest one's distance if that is more. The guest was also pushed 0.3 Å and relaxed again, at the twin's own site along the normal and both ways in the plane, and at the farthest site along the normal.", "known_errors": "These segregation energies haven't been checked against measurements. Wider or longer cells, or denser k-meshes, moved the energies of ten substitutional solutes in nonmagnetic elemental metals by 0.005 eV (5%) on average, and at most by 0.02. Larger cells weren't tried in compounds. A search with three times the starts and no symmetry changed one of 13 cases drawn at random, none of them an interstitial, by over 0.01 eV. That was Ni in TiN, by 0.06, which can leave its site in several directions. A metal's expansion is an estimate, corrected by the finer mesh's stress and a guessed stiffness, and can differ by 0.05 Å from its relaxed structure's.", "doubts": ["Some of these results are doubtful; see the notes after them."], "segregation_energy_on_the_site_nearest_the_fault's_middle_eV": {"r2SCAN": 0.286, "PBEsol": -0.01, "RPBE": 0.085}, "agreement": "A method is within 0.01 of zero, so the sign is unsure. They span 0.296, or 233% of their mean size.", "lowest_site_near_the_fault": {"height_ang": -2.68, "segregation_energy_eV": {"r2SCAN": 0.211, "PBEsol": 0.134, "RPBE": 0.149}}, "sites": [{"height_ang": 0.0, "segregation_energy_eV": {"r2SCAN": 0.286, "PBEsol": -0.01, "RPBE": 0.085}, "r2SCAN": {"without_the_guest": {"neighbours_ang": "6 N at 2.339", "bader_charge_e": 1.74}, "neighbours_ang": "3 N at 2.234", "move_off_the_site_ang": 0.52, "bader_charge_e": -0.02, "segregation_on_the_coarser_mesh_eV": 0.141}}, {"height_ang": -2.68, "segregation_energy_eV": {"r2SCAN": 0.211, "PBEsol": 0.134, "RPBE": 0.149}, "r2SCAN": {"without_the_guest": {"neighbours_ang": "3 N at 2.266, 3 N at 2.285", "bader_charge_e": 2.06}, "neighbours_ang": "2 N at 2.144, 1 N at 2.488, 1 N at 2.539, 1 Zr at 2.681", "move_off_the_site_ang": 0.61, "bader_charge_e": 0.05, "segregation_on_the_coarser_mesh_eV": 0.235}}, {"height_ang": -5.34, "segregation_energy_eV": {"r2SCAN": -0.202}, "r2SCAN": {"without_the_guest": {"neighbours_ang": "3 N at 2.289, 3 N at 2.311", "bader_charge_e": 1.95}, "neighbours_ang": "3 N at 2.211, 3 Zr at 2.779", "move_off_the_site_ang": 0.61, "bader_charge_e": 0.04, "segregation_on_the_coarser_mesh_eV": -0.273}}, {"height_ang": -7.97, "role": "the reference", "stands_at_eV": 0.0, "r2SCAN": {"without_the_guest": {"neighbours_ang": "3 N at 2.286, 3 N at 2.297", "bader_charge_e": 1.98}, "neighbours_ang": "2 N at 2.141, 1 N at 2.485, 1 N at 2.551, 1 Zr at 2.694", "move_off_the_site_ang": 0.59, "bader_charge_e": 0.04}}], "change_in_the_fault's_energy_for_each_percent_of_those_sites_mJ_per_m2": {"about": "It's an estimate for dilute guests spread at random, with no segregation. One part sums the energies on the 3 atomic planes of Zr nearest the fault, and is uncertain by about 10.7, from the reference alone. The other is from the fault's own stress, as each per cent changes the lattice by +0.038%, taken as alike along all axes.", "r2SCAN": 14.4, "its_parts": {"from_the_sites": 12.4, "from_the_lattice": 2.0}}, "relaxation_volume_at_the_reference_from_the_cell's_pressure_r2SCAN_ang3": 2.7, "clean_fault_r2SCAN": {"energy_mJ_per_m2": 43.8, "expansion_along_the_normal_ang": 0.08, "volume_for_each_site_ang3": 12.1}, "perfect_crystal_r2SCAN": {"space_group": "Fm-3m (225)", "unstrained_cell_to_which_the_indices_refer": {"a_ang": 4.586, "b_ang": 4.586, "c_ang": 4.586, "alpha": 90.0, "beta": 90.0, "gamma": 90.0}, "bulk_modulus_at_fixed_shape_and_sites_GPa": 262}, "structures_r2SCAN": {"about": "The atoms are those nearest the guest, in Å from it, with z along the fault's normal.", "cell_ang": [[9.729, 0.0, 0.0], [-4.864, 8.425, 0.0], [0.0, 0.0, 37.212]], "at_a_height_of_0.0_ang": ["Pd 0.000 0.000 0.000", "N -1.766 -1.020 -0.912", "N 0.000 2.039 -0.912", "N 1.766 -1.020 -0.912", "N -1.710 -0.987 1.991", "N 0.000 1.974 1.991", "N 1.710 -0.987 1.991", "Zr 1.615 0.932 -2.143", "Zr 0.000 -1.865 -2.143", "Zr -1.615 0.932 -2.143", "Zr 1.584 2.818 0.535", "Zr -1.649 -2.781 0.535", "Zr 3.233 -0.037 0.535", "Zr 1.649 -2.781 0.535", "Zr -3.233 -0.037 0.535", "Zr -1.584 2.818 0.535", "N 0.000 0.000 -3.456", "Zr 1.589 0.917 3.163", "Zr 0.000 -1.834 3.163", "Zr -1.589 0.917 3.163", "N 3.218 1.858 -0.865", "N 0.000 -3.715 -0.865", "N -3.218 1.858 -0.865", "N 3.222 1.860 1.914", "N 0.000 -3.720 1.914", "N -3.222 1.860 1.914"], "at_the_reference": ["Pd 0.000 0.000 0.000", "N -1.812 -0.696 -0.902", "N 1.812 -0.696 -0.902", "N 0.000 2.329 -0.865", "N 0.000 -1.648 1.947", "Zr 0.000 -1.589 -2.175", "N 1.689 1.302 1.911", "N -1.689 1.302 1.911", "Zr 1.604 1.241 -2.118", "Zr -1.604 1.241 -2.118", "Zr -1.596 -2.461 0.524", "Zr 1.596 -2.461 0.524", "Zr 3.191 0.320 0.531", "Zr -3.191 0.320 0.531", "N 0.000 0.300 -3.453", "Zr 1.594 3.071 0.525", "Zr -1.594 3.071 0.525", "N 0.000 -3.434 -0.819", "Zr -1.595 -0.597 3.099", "Zr 1.595 -0.597 3.099", "Zr 0.000 2.152 3.098", "N 3.239 2.175 -0.814", "N -3.239 2.175 -0.814", "N 3.241 -1.561 1.817", "N -3.241 -1.561 1.817"]}, "notes_on_the_results": {"doubts": ["The two farthest sites differ by 0.202 eV, or 71% of the largest energy near the fault, so the reference is that uncertain.", "The guest lies 0.59 Å off its site at the reference, and not every direction was tried at each site. "]}, "run_times": ["r²SCAN relaxation of the perfect crystal, in the DFT code (2 atoms): 22 s on 8 vCPUs (AMD EPYC).", "a search of a boundary's structures on the learned potential PET-MAD (28 atoms): 44 s on 16 vCPUs (Intel Xeon).", "r²SCAN relaxation of a fault, with single points of it and of the perfect crystal, in the DFT code (28 atoms): 509 s on 16 vCPUs (AMD EPYC).", "a search of a guest's sites and forms on the learned potential PET-MAD (252 atoms): 91 s on 16 vCPUs (Intel Xeon).", "r²SCAN runs of the wide cell without a guest, in the DFT code, 2 runs (252 atoms): 679 to 936 s each on 16 vCPUs (AMD EPYC, Intel Xeon).", "r²SCAN relaxation and single point of a guest at one site, in the DFT code, 12 runs (252 atoms): 1,345 to 3,877 s each on 32 vCPUs (AMD EPYC, Intel Xeon).", "PBEsol search for the perfect crystal's volume, in the DFT code (2 atoms): 23 s on 8 vCPUs (Intel Xeon).", "PBEsol single points on r²SCAN's structures, in the DFT code, 3 runs (252 atoms): 52 to 55 s each on one H100.", "RPBE search for the perfect crystal's volume, in the DFT code (2 atoms): 23 s on 8 vCPUs (Intel Xeon).", "RPBE single points on r²SCAN's structures, in the DFT code, 3 runs (252 atoms): 53 to 57 s each on one H100."]}